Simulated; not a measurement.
{"material": "P-6m2 MoP(10-11) on P-1 Fe₃Al₂Si₃(001)", "family": "metals on semiconductors and insulators", "design": {"substrate": "Fe3Al2Si3", "film": "MoP", "fit": 1}, "method": "One abrupt interface between two stoichiometric slabs in vacuum, at 0 K, with the film strained to the substrate. Indices are on the axes of each space group's standard setting. Each crystal was relaxed beforehand in r²SCAN+rVV10 in VASP. The learned potential PET-MAD ranked its faces and endings, and with D3 chose the arrangement, and but for magnetic metals and some other magnets set the film's thinning and inner displacements and each slab's far face, which DFT holds as they are. r²SCAN+rVV10 in our DFT code (PAW, 480 eV, dipole correction) relaxed up to 6 Å on each side of the interface, and the same atoms of each slab alone, for up to three pairs of endings. The values are those of the pair with the highest work of separation less the cost of its two cuts, which is the potential's less what the bare slabs gain in DFT. Band edges are those of the unstrained bulk crystals in HSE06, plus any spin–orbit shift from r²SCAN in VASP, lined up by the atoms' potentials in each slab's middle, and followed to the interface along any field there.", "check_against_measurements": {"summary": "The barriers were compared with published measurements on 249 pairs, whatever face was measured and with a pair's two barriers related by its measured gap, and were 0.45 eV off for electrons and 0.53 for holes (root mean square), with the largest misses on wide gaps. Their differences between two substrates under one metal beat predicting none, though for electrons only narrowly without the gaps of over 5 eV, but those between two metals on one substrate didn't: they were 0.44 eV off against 0.38, though 70% of those measured at 0.2 eV or more had the right sign. The works were compared with those of 62 pairs, mostly from liquid drops on ceramics or glass and then raised by 28% (the median by which the solid metals' calculated surface energies exceed their liquids' measured surface tensions), and were 0.76 J/m² too high on average, most of all on nitrides, SiC and diamond, and their differences were worse than predicting none (1.04 against 0.54 J/m²). The dipole is unchecked. Where two metals' barriers were calculated to differ by 0.65 eV or more, the measured difference was typically a third of that, so a ranking of metals is the calculation's, and may not hold in real contacts. The 25 electron barriers that were calculated at 0.6 eV or less, with 1.5 eV or more for holes, were 0.5 eV too low on average. About a fifth of the library was added after this comparison: most of its magnets, ordered alloys and semimetals, every crystal of over 24 atoms, and those with Pr, Nd or a noble gas. Eleven electron barriers with those metals, seven of them Cr's, were then 0.77 eV off, or 0.43 without Cr on BN, which was 2.2 eV too low. Three more were stopped unfinished.", "properties": {"electron barrier": {"bar": "missed, with an error in a change of substrate of 0.63 eV, against a bar of 0.40 and 1.31 for predicting no change", "least_change_taken_as_resolved": "0.65 eV"}, "hole barrier": {"bar": "missed, with an error in a change of substrate of 0.80 eV, against a bar of 0.40 and 1.71 for predicting no change", "least_change_taken_as_resolved": "0.8 eV"}}, "failed": {"a barrier's change between two metals on one substrate": "an error of 0.44 eV, against a bar of 0.40 and 0.38 for predicting no change", "work of separation": "an error in a change of 1.04 J/m², against a bar of 0.45 and 0.54 for predicting no change"}}, "known_limit": "Against measurements of liquid metals on crystals with a gap, this method's works of separation did worse than predicting no change. They are those of ideal, clean faces, and can be many times the measured ones, above all on diamond, SiC and nitrides.", "warnings": ["Nothing tests how far the two crystals would react in time, or whether this interface could be grown. Other faces, endings or oxygen contents can give very different values."], "caution": "Some of these results are doubtful; see the notes after them.", "substrate": {"formula": "Fe3Al2Si3", "space_group": "P-1", "lattice_lengths_A": [4.556, 6.258, 7.379], "face": "(001)", "cells_in_the_ending": 1, "outer_planes_before_relaxing": "Al, Fe at 0.7 Å, Si at 1.1 Å, FeAl at 2.1 Å", "on_the_relaxed_bare_face": "each element's outermost atom lies at a depth of 0.0 Å for Al, 0.5 Å for Fe and 0.9 Å for Si", "hse06_gap_eV": 1.0, "r2scan_rvv10_gap_without_spin_orbit_coupling_eV": 0.41, "spin_orbit_coupling_included": false, "bare_ionisation_energy_eV": 4.72, "bare_electron_affinity_eV": 3.71}, "film": {"formula": "MoP", "space_group": "P-6m2", "lattice_lengths_A": [3.229, 3.229, 3.18], "face": "(10-11)", "cells_in_the_ending": 1, "outer_planes_before_relaxing": "Mo, P at 0.4 Å, Mo at 2.1 Å, P at 2.5 Å", "on_the_relaxed_bare_face": "each element's outermost atom lies at a depth of 0.0 Å for Mo and 0.1 Å for P", "note": "The lattice lengths are the unstrained crystal's, and the bare levels the strained film's.", "bare_work_function_eV": 4.21}, "fit": "6 cells of MoP(10-11) on 3 of Fe₃Al₂Si₃(001), with [11-2-3] along [100], in 84.1 Å² and 264 atoms; the film is strained by +4.3% and −1.8% in the plane and −0.4% along its normal", "values": {"electron_barrier_eV": 0.78, "hole_barrier_eV": 0.23, "work_of_separation_J_per_m2": 3.48, "shortest_distance_across_A": 2.12, "interface_dipole_eV": -0.28}, "standard_errors": {"electron_barrier_eV": 0.2, "hole_barrier_eV": 0.2, "interface_dipole_eV": 0.2}, "definitions": {"electron_barrier_eV": "The substrate's conduction edge less the Fermi level.", "hole_barrier_eV": "The Fermi level less the substrate's valence edge.", "work_of_separation_J_per_m2": "The energy to part the interface into two relaxed slabs, with the film still strained.", "shortest_distance_across_A": "The shortest distance between an atom of the substrate and one of the film.", "interface_dipole_eV": "How far joining raises the film's levels against the substrate's, from where a common vacuum level puts them.", "standard_errors": "Rough allowances for tied endings, a field in a slab, charge in r²SCAN's bands or a semimetal's gap on the k-mesh. They aren't statistical, and leave out the method's own error."}, "search": ["the learned potential PET-MAD, with D3's dispersion, relaxed 32 placings, and has a work of separation of 3.78 J/m² for this one", "Fe₃Al₂Si₃ ends, before relaxing and in one cell of its face, in Al, Fe at 0.7 Å, Si at 1.1 Å, FeAl at 2.1 Å", "MoP ends, before relaxing and in one cell of its face, in Mo, P at 0.4 Å, Mo at 2.1 Å, P at 2.5 Å"], "other_endings": [], "bonding": "shortest distance across 2.12 Å (P–Fe, the film's atom first); contacts within 1.17 times their covalent radii and 0.7 Å of both atoms' shortest: P–Fe 5.9 per nm² at 2.12–2.34 Å, Mo–Fe 4.8 per nm² at 2.28–2.99 Å, P–Al 4.8 per nm² at 2.41–2.60 Å, Mo–Al 10.7 per nm² at 2.49–3.10 Å, Mo–Si 7.1 per nm² at 2.50–2.98 Å, P–Si 1.2 per nm² at 2.54 Å", "structure": {"cell_A": [[4.556, 0.0, 0.0], [1.089, 18.45, 0.0], [0.0, 0.0, 53.76]], "symbols": "Al Fe Si Fe Al Si Fe Si Si Fe Si Al Fe Si Fe Al Al Fe Si Fe Al Si Fe Si Si Fe Si Al Fe Si Fe Al Al Fe Si Fe Al Si Fe Si Si Fe Si Al Fe Si Fe Al Al Fe Si Fe Al Si Fe Si Si Fe Si Al Fe Si Fe Al Al Fe Si Fe Al Si Fe Si Si Fe Si Al Fe Si Fe Al Al Fe Si Fe Al Si Fe Si Si Fe Si Al Fe Si Fe Al Al Fe Si Fe Al Si Fe Si Si Fe Si Al Fe Si Fe Al Al Fe Si Fe Al Si Fe Si Si Fe Si Al Fe Si Fe Al Al Fe Si Fe Al Si Fe Si Si Fe Si Al Fe Si Fe Al Al Fe Si Fe Al Si Fe Si Si Fe Si Al Fe Si Fe Al Al Fe Si Fe Al Si Fe Si Si Fe Si Al Fe Si Fe Al Al Fe Si Fe Al Si Fe Si Si Fe Si Al Fe Si Fe Al P Mo P Mo P Mo P Mo P Mo P Mo P Mo P Mo P Mo P Mo P Mo P Mo P Mo P Mo P Mo P Mo P Mo P Mo P Mo P Mo P Mo P Mo P Mo P Mo P Mo P Mo P Mo P Mo P Mo P Mo P Mo P Mo P Mo P Mo P Mo P Mo", "substrate_atoms": 192, "positions_from_the_learned_potential_A": [[0.6, 2.81, 7.32], [2.88, 2.78, 7.81], [3.91, 4.8, 8.14], [1.71, 4.82, 8.88], [3.79, 1.0, 9.01], [1.63, 2.63, 9.67], [3.88, 3.54, 10.16], [0.48, 5.76, 10.42], [2.76, 5.31, 10.92], [0.54, 1.34, 11.28], [2.85, 2.23, 11.76], [0.5, 3.81, 12.23], [2.71, 0.07, 12.5], [0.49, 0.28, 13.32], [1.7, 2.21, 13.7], [2.57, 4.41, 13.75], [3.98, 2.45, 14.42], [0.3, 4.66, 14.47], [2.66, 0.44, 14.85], [0.44, 0.64, 15.66], [1.51, 3.07, 15.94], [3.73, 4.64, 16.45], [1.46, 5.51, 16.9], [3.78, 1.52, 17.26], [1.5, 1.13, 17.7], [2.66, 3.28, 18.07], [0.4, 4.16, 18.52], [2.62, 5.73, 19.03], [0.28, 2.01, 19.3], [2.62, 2.21, 20.11], [3.83, 4.14, 20.5], [1.3, 0.19, 20.55], [1.55, 4.38, 21.22], [3.58, 0.44, 21.27], [0.23, 2.37, 21.65], [2.57, 2.57, 22.46], [3.64, 5.0, 22.73], [2.45, 0.42, 23.25], [0.19, 1.29, 23.7], [1.35, 3.45, 24.06], [3.63, 3.06, 24.5], [4.79, 5.21, 24.86], [2.53, 6.09, 25.32], [1.34, 1.51, 25.83], [2.41, 3.94, 26.1], [4.75, 4.14, 26.91], [1.4, 6.07, 27.29], [3.42, 2.12, 27.34], [0.28, 0.16, 28.02], [1.15, 2.37, 28.07], [2.36, 4.3, 28.45], [4.7, 4.51, 29.27], [2.38, 0.77, 29.52], [4.58, 2.34, 30.0], [2.34, 3.25, 30.47], [3.46, 5.4, 30.84], [1.2, 5.02, 31.32], [3.59, 1.02, 31.62], [1.35, 1.88, 32.04], [3.89, 3.53, 32.54], [4.43, 5.83, 32.96], [2.14, 5.77, 33.73], [4.6, 1.77, 33.91], [2.37, 2.6, 34.32], [4.0, 8.96, 7.32], [1.72, 8.93, 7.81], [2.75, 10.94, 8.14], [5.11, 10.97, 8.88], [2.64, 7.15, 9.01], [5.03, 8.78, 9.67], [2.73, 9.69, 10.16], [3.88, 11.91, 10.42], [1.6, 11.46, 10.92], [3.94, 7.49, 11.28], [1.7, 8.38, 11.76], [3.9, 9.96, 12.23], [1.55, 6.22, 12.5], [3.89, 6.43, 13.32], [0.55, 8.36, 13.7], [1.42, 10.56, 13.75], [2.83, 8.6, 14.42], [3.7, 10.81, 14.47], [1.51, 6.59, 14.85], [3.84, 6.79, 15.66], [4.91, 9.22, 15.94], [2.57, 10.79, 16.45], [4.86, 11.66, 16.9], [2.62, 7.67, 17.26], [4.9, 7.28, 17.7], [1.51, 9.43, 18.07], [3.8, 10.31, 18.52], [1.46, 11.88, 19.03], [3.68, 8.16, 19.3], [1.46, 8.36, 20.11], [2.67, 10.29, 20.5], [4.7, 6.34, 20.55], [4.95, 10.53, 21.22], [2.42, 6.59, 21.27], [3.63, 8.52, 21.65], [1.41, 8.72, 22.46], [2.48, 11.15, 22.73], [1.3, 6.57, 23.25], [3.59, 7.44, 23.7], [4.75, 9.6, 24.06], [2.47, 9.21, 24.5], [3.63, 11.36, 24.86], [1.37, 12.24, 25.32], [4.74, 7.66, 25.83], [1.25, 10.09, 26.1], [3.59, 10.29, 26.91], [4.8, 12.22, 27.29], [2.27, 8.27, 27.34], [3.68, 6.31, 28.02], [4.55, 8.52, 28.07], [1.2, 10.45, 28.45], [3.53, 10.66, 29.29], [1.19, 6.92, 29.52], [3.39, 8.48, 30.03], [1.13, 9.38, 30.51], [2.32, 11.61, 30.86], [4.59, 11.12, 31.36], [2.33, 7.13, 31.64], [4.61, 7.95, 32.11], [2.47, 9.67, 32.6], [3.35, 12.05, 32.92], [1.17, 11.69, 33.7], [3.09, 7.89, 33.96], [4.96, 9.13, 34.36], [2.85, 15.11, 7.32], [5.12, 15.08, 7.81], [1.59, 17.09, 8.14], [3.96, 17.12, 8.88], [1.48, 13.3, 9.01], [3.87, 14.93, 9.67], [1.57, 15.84, 10.16], [2.72, 18.06, 10.42], [5.0, 17.61, 10.92], [2.78, 13.64, 11.28], [5.1, 14.53, 11.76], [2.75, 16.11, 12.23], [4.95, 12.37, 12.5], [2.74, 12.58, 13.32], [3.95, 14.51, 13.7], [4.82, 16.71, 13.75], [1.67, 14.75, 14.42], [2.54, 16.96, 14.47], [4.91, 12.74, 14.85], [2.69, 12.94, 15.66], [3.76, 15.37, 15.94], [1.41, 16.94, 16.45], [3.71, 17.81, 16.9], [1.47, 13.82, 17.26], [3.75, 13.43, 17.7], [4.91, 15.58, 18.07], [2.65, 16.46, 18.52], [4.86, 18.03, 19.03], [2.53, 14.31, 19.3], [4.86, 14.51, 20.11], [1.52, 16.44, 20.5], [3.54, 12.49, 20.55], [3.8, 16.68, 21.22], [1.27, 12.74, 21.27], [2.48, 14.67, 21.65], [4.81, 14.87, 22.46], [1.33, 17.3, 22.73], [4.7, 12.72, 23.25], [2.43, 13.59, 23.7], [3.59, 15.75, 24.06], [1.32, 15.36, 24.5], [2.48, 17.51, 24.86], [4.77, 18.39, 25.32], [3.59, 13.81, 25.83], [4.65, 16.24, 26.1], [2.43, 16.44, 26.91], [3.64, 18.37, 27.29], [1.11, 14.42, 27.34], [2.52, 12.46, 28.02], [3.39, 14.67, 28.07], [4.6, 16.6, 28.45], [2.41, 16.81, 29.26], [4.59, 13.07, 29.55], [2.21, 14.66, 29.98], [4.56, 15.54, 30.47], [1.22, 17.75, 30.8], [3.5, 17.28, 31.33], [1.21, 13.37, 31.69], [3.4, 14.26, 32.02], [1.23, 15.95, 32.61], [2.25, 18.2, 32.9], [4.61, 18.14, 33.69], [2.54, 14.63, 34.11], [4.8, 13.94, 33.94], [3.51, 15.57, 46.44], [1.24, 14.72, 45.93], [1.15, 16.49, 44.32], [3.48, 15.62, 43.95], [3.37, 17.38, 42.24], [1.13, 16.5, 41.87], [2.35, 15.19, 40.14], [3.33, 17.36, 39.79], [4.61, 16.08, 37.96], [2.36, 15.16, 37.76], [2.42, 16.78, 34.75], [2.16, 0.49, 35.64], [4.85, 12.5, 46.44], [2.58, 11.64, 45.93], [2.48, 13.41, 44.32], [4.82, 12.54, 43.95], [4.7, 14.3, 42.24], [2.46, 13.43, 41.87], [3.71, 12.11, 40.18], [4.65, 14.34, 39.81], [1.36, 13.02, 38.23], [3.67, 12.15, 37.77], [3.66, 13.92, 36.02], [4.72, 16.08, 35.52], [1.63, 9.42, 46.44], [3.91, 8.57, 45.93], [3.82, 10.34, 44.32], [1.6, 9.47, 43.95], [1.49, 11.23, 42.24], [3.8, 10.35, 41.87], [5.02, 9.02, 40.14], [1.47, 11.21, 39.82], [2.69, 9.93, 38.04], [5.02, 9.03, 37.68], [4.85, 10.88, 36.06], [1.46, 12.93, 35.91], [2.97, 6.35, 46.44], [0.69, 5.49, 45.93], [0.6, 7.26, 44.32], [2.93, 6.39, 43.95], [2.82, 8.15, 42.24], [0.58, 7.28, 41.87], [1.81, 5.95, 40.15], [2.78, 8.17, 39.78], [4.05, 6.84, 38.12], [1.81, 5.99, 37.71], [1.8, 7.72, 35.86], [2.59, 10.11, 35.61], [4.3, 3.27, 46.44], [2.03, 2.42, 45.93], [1.94, 4.19, 44.32], [4.27, 3.32, 43.95], [4.16, 5.08, 42.24], [1.92, 4.2, 41.87], [3.13, 2.87, 40.13], [4.13, 5.07, 39.8], [0.75, 3.78, 38.04], [3.06, 2.88, 37.68], [2.91, 4.65, 35.96], [4.1, 6.71, 35.73], [1.09, 0.2, 46.44], [4.46, 17.79, 45.93], [3.28, 1.11, 44.32], [1.05, 0.24, 43.95], [0.94, 2.0, 42.24], [3.26, 1.13, 41.87], [5.57, 18.25, 40.14], [0.88, 2.01, 39.77], [2.09, 0.62, 38.03], [5.49, 18.28, 37.73], [4.37, 1.54, 36.0], [0.64, 3.95, 35.64]], "relaxed_positions_A": [[0.6, 2.81, 7.32], [2.88, 2.78, 7.81], [3.91, 4.8, 8.14], [1.71, 4.82, 8.88], [3.79, 1.0, 9.01], [1.63, 2.63, 9.67], [3.88, 3.54, 10.16], [0.48, 5.76, 10.42], [2.76, 5.31, 10.92], [0.54, 1.34, 11.28], [2.85, 2.23, 11.76], [0.5, 3.81, 12.23], [2.71, 0.07, 12.5], [0.49, 0.28, 13.32], [1.7, 2.21, 13.7], [2.57, 4.41, 13.75], [3.98, 2.45, 14.42], [0.3, 4.66, 14.47], [2.66, 0.44, 14.85], [0.44, 0.64, 15.66], [1.51, 3.07, 15.94], [3.73, 4.64, 16.45], [1.46, 5.51, 16.9], [3.78, 1.52, 17.26], [1.5, 1.13, 17.7], [2.66, 3.28, 18.07], [0.4, 4.16, 18.52], [2.62, 5.73, 19.03], [0.28, 2.01, 19.3], [2.62, 2.21, 20.11], [3.83, 4.14, 20.5], [1.3, 0.19, 20.55], [1.55, 4.38, 21.22], [3.58, 0.44, 21.27], [0.23, 2.37, 21.65], [2.57, 2.57, 22.46], [3.64, 5.0, 22.73], [2.45, 0.42, 23.25], [0.19, 1.29, 23.7], [1.35, 3.45, 24.06], [3.63, 3.06, 24.5], [4.79, 5.21, 24.86], [2.53, 6.09, 25.32], [1.34, 1.51, 25.83], [2.41, 3.94, 26.1], [4.75, 4.14, 26.91], [1.4, 6.07, 27.29], [3.42, 2.12, 27.34], [0.28, 0.16, 28.02], [1.15, 2.37, 28.07], [2.36, 4.3, 28.45], [4.7, 4.49, 29.26], [2.38, 0.76, 29.53], [4.59, 2.34, 30.02], [2.35, 3.22, 30.47], [3.46, 5.35, 30.85], [1.2, 5.0, 31.32], [3.6, 0.99, 31.64], [1.35, 1.81, 32.03], [3.9, 3.5, 32.55], [4.43, 5.78, 32.96], [2.14, 5.71, 33.74], [4.58, 1.72, 33.91], [2.33, 2.59, 34.32], [4.0, 8.96, 7.32], [1.72, 8.93, 7.81], [2.75, 10.94, 8.14], [5.11, 10.97, 8.88], [2.64, 7.15, 9.01], [5.03, 8.78, 9.67], [2.73, 9.69, 10.16], [3.88, 11.91, 10.42], [1.6, 11.46, 10.92], [3.94, 7.49, 11.28], [1.7, 8.38, 11.76], [3.9, 9.96, 12.23], [1.55, 6.22, 12.5], [3.89, 6.43, 13.32], [0.55, 8.36, 13.7], [1.42, 10.56, 13.75], [2.83, 8.6, 14.42], [3.7, 10.81, 14.47], [1.51, 6.59, 14.85], [3.84, 6.79, 15.66], [4.91, 9.22, 15.94], [2.57, 10.79, 16.45], [4.86, 11.66, 16.9], [2.62, 7.67, 17.26], [4.9, 7.28, 17.7], [1.51, 9.43, 18.07], [3.8, 10.31, 18.52], [1.46, 11.88, 19.03], [3.68, 8.16, 19.3], [1.46, 8.36, 20.11], [2.67, 10.29, 20.5], [4.7, 6.34, 20.55], [4.95, 10.53, 21.22], [2.42, 6.59, 21.27], [3.63, 8.52, 21.65], [1.41, 8.72, 22.46], [2.48, 11.15, 22.73], [1.3, 6.57, 23.25], [3.59, 7.44, 23.7], [4.75, 9.6, 24.06], [2.47, 9.21, 24.5], [3.63, 11.36, 24.86], [1.37, 12.24, 25.32], [4.74, 7.66, 25.83], [1.25, 10.09, 26.1], [3.59, 10.29, 26.91], [4.8, 12.22, 27.29], [2.27, 8.27, 27.34], [3.68, 6.31, 28.02], [4.55, 8.52, 28.07], [1.2, 10.45, 28.45], [3.55, 10.66, 29.29], [1.21, 6.91, 29.53], [3.42, 8.48, 30.05], [1.17, 9.37, 30.5], [2.34, 11.56, 30.89], [4.62, 11.09, 31.35], [2.35, 7.1, 31.64], [4.64, 7.91, 32.12], [2.44, 9.63, 32.62], [3.43, 11.99, 32.94], [1.28, 11.81, 33.73], [3.08, 7.83, 33.96], [4.8, 9.27, 34.33], [2.85, 15.11, 7.32], [5.12, 15.08, 7.81], [1.59, 17.09, 8.14], [3.96, 17.12, 8.88], [1.48, 13.3, 9.01], [3.87, 14.93, 9.67], [1.57, 15.84, 10.16], [2.72, 18.06, 10.42], [5.0, 17.61, 10.92], [2.78, 13.64, 11.28], [5.1, 14.53, 11.76], [2.75, 16.11, 12.23], [4.95, 12.37, 12.5], [2.74, 12.58, 13.32], [3.95, 14.51, 13.7], [4.82, 16.71, 13.75], [1.67, 14.75, 14.42], [2.54, 16.96, 14.47], [4.91, 12.74, 14.85], [2.69, 12.94, 15.66], [3.76, 15.37, 15.94], [1.41, 16.94, 16.45], [3.71, 17.81, 16.9], [1.47, 13.82, 17.26], [3.75, 13.43, 17.7], [4.91, 15.58, 18.07], [2.65, 16.46, 18.52], [4.86, 18.03, 19.03], [2.53, 14.31, 19.3], [4.86, 14.51, 20.11], [1.52, 16.44, 20.5], [3.54, 12.49, 20.55], [3.8, 16.68, 21.22], [1.27, 12.74, 21.27], [2.48, 14.67, 21.65], [4.81, 14.87, 22.46], [1.33, 17.3, 22.73], [4.7, 12.72, 23.25], [2.43, 13.59, 23.7], [3.59, 15.75, 24.06], [1.32, 15.36, 24.5], [2.48, 17.51, 24.86], [4.77, 18.39, 25.32], [3.59, 13.81, 25.83], [4.65, 16.24, 26.1], [2.43, 16.44, 26.91], [3.64, 18.37, 27.29], [1.11, 14.42, 27.34], [2.52, 12.46, 28.02], [3.39, 14.67, 28.07], [4.6, 16.6, 28.45], [2.4, 16.8, 29.26], [4.6, 13.06, 29.55], [2.22, 14.66, 29.99], [4.56, 15.52, 30.47], [1.21, 17.7, 30.83], [3.49, 17.28, 31.36], [1.22, 13.32, 31.71], [3.39, 14.21, 32.02], [1.21, 15.91, 32.66], [2.21, 18.14, 32.95], [4.55, 18.09, 33.72], [2.49, 14.51, 34.12], [4.74, 13.94, 33.96], [3.48, 15.61, 46.47], [1.21, 14.75, 45.96], [1.11, 16.52, 44.35], [3.45, 15.66, 43.97], [3.33, 17.41, 42.26], [1.09, 16.54, 41.9], [2.29, 15.22, 40.18], [3.28, 17.39, 39.81], [4.55, 16.12, 37.99], [2.3, 15.23, 37.76], [2.37, 16.74, 34.82], [2.13, 0.49, 35.65], [4.82, 12.54, 46.47], [2.54, 11.68, 45.96], [2.45, 13.45, 44.35], [4.78, 12.58, 43.97], [4.67, 14.34, 42.26], [2.43, 13.46, 41.9], [3.67, 12.15, 40.22], [4.59, 14.41, 39.83], [1.3, 13.06, 38.3], [3.61, 12.16, 37.8], [3.57, 13.95, 36.06], [4.65, 16.06, 35.54], [1.6, 9.46, 46.47], [3.88, 8.6, 45.96], [3.79, 10.37, 44.35], [1.56, 9.51, 43.97], [1.45, 11.26, 42.26], [3.77, 10.39, 41.9], [4.97, 9.06, 40.16], [1.43, 11.24, 39.86], [2.61, 9.96, 38.07], [4.94, 9.07, 37.71], [4.75, 10.93, 36.07], [1.36, 12.97, 35.98], [2.93, 6.39, 46.47], [0.66, 5.53, 45.96], [0.57, 7.3, 44.35], [2.9, 6.43, 43.97], [2.79, 8.19, 42.26], [0.55, 7.31, 41.9], [1.78, 5.99, 40.18], [2.73, 8.21, 39.81], [4.0, 6.88, 38.17], [1.77, 6.02, 37.73], [1.73, 7.78, 35.85], [2.5, 10.12, 35.59], [4.27, 3.31, 46.47], [2.0, 2.45, 45.96], [1.91, 4.23, 44.35], [4.24, 3.36, 43.97], [4.13, 5.11, 42.26], [1.89, 4.24, 41.9], [3.09, 2.89, 40.14], [4.09, 5.1, 39.82], [0.73, 3.81, 38.04], [3.04, 2.9, 37.67], [2.88, 4.71, 35.95], [4.04, 6.8, 35.75], [1.05, 0.24, 46.47], [4.42, 17.83, 45.96], [3.24, 1.15, 44.35], [1.02, 0.28, 43.97], [0.91, 2.04, 42.26], [3.22, 1.16, 41.9], [5.53, 18.29, 40.17], [0.85, 2.05, 39.79], [2.06, 0.65, 38.07], [5.46, 18.31, 37.75], [4.34, 1.56, 36.01], [0.63, 4.01, 35.61]], "largest_force_eV_per_A": 0.059}, "notes_on_the_results": {"warnings": ["Alone, the slab of Fe₃Al₂Si₃ has states deep in its gap, as a face that isn't fully reconstructed does. Its bare levels, the dipole and the work may therefore be far from a real surface's, and so may the line-up where the crystals hardly bond.", "The Fermi level has reached r²SCAN's own valence band, whose carriers hold it back, so the barriers are less sure. The edges are read just behind the relaxed atoms.", "The joined cell has rearranged, moving an atom of Al in Fe₃Al₂Si₃ by 1.5 Å and an atom of P in MoP by 1.2 Å, and another search could end elsewhere."]}, "run_times": ["structure search with the learned potential PET-MAD and D3 (264 atoms): 450 s on 16 vCPUs (Intel Xeon).", "r²SCAN+rVV10 potentials and edges of a bulk crystal in our DFT code (16 atoms): 7 s on 16 vCPUs (AMD EPYC).", "HSE06 band edges of a bulk crystal in our DFT code (16 atoms): 9 s on 16 vCPUs (AMD EPYC).", "r²SCAN+rVV10 relaxation of a slab in our DFT code, 3 runs (72 to 264 atoms): 137 to 1,582 s each on 16 vCPUs (AMD EPYC).", "r²SCAN+rVV10 single point of a slab in our DFT code (264 atoms): 586 s on 60 vCPUs (AMD EPYC).", "r²SCAN+rVV10 single point of a slab in our DFT code, 2 runs (72 to 192 atoms): 155 to 256 s each on 16 vCPUs (AMD EPYC)."]}